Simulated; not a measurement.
{"material": "amorphous Sr₄₈Si₃₅Mg₁₇ oxide", "family": "silicate, aluminate and oxynitride glasses", "design": {"Al": 0, "Mg": 17, "Sr": 48, "La": 0, "Y": 0, "Sc": 0, "Ta": 0, "Ti": 0, "nitrogen": 0}, "nominal_atomic_percent": {"Sr": 20.43, "Si": 14.89, "Mg": 7.23, "O": 57.45}, "method": "One small cell of this glass, which a learned potential quenched from the melt. r²SCAN in the DFT code relaxed the atoms without spin, in a cell whose volume the potential had set, and HSE06 was run on the result. A gap lies between a cell's highest filled and lowest empty levels at Γ, so tail and defect states count. The formation energy is from the elements' crystals and O₂ and N₂ molecules, with no correction. The quench is many orders of magnitude faster than any real melt's, and the glass has no hydrogen or pores, so a deposited film may be denser or lighter. This composition may crystallise or unmix when it is really melted.", "check_against_measurements": "None of these values has been checked against measurements.", "atoms_in_the_cell": {"Mg": 6, "O": 46, "Si": 12, "Sr": 16}, "shows_crystalline_order": false, "formation_energy_ev_per_atom": -3.122, "r2scan_gap_ev": 4.062, "hse06_gap_ev": 5.101, "relaxation": {"converged": true, "steps": 5, "energy_change_ev": -0.07, "largest_force_left_ev_per_angstrom": 0.065}, "structure_from_the_learned_potential": {"cubic_cell_side_angstrom": 10.617, "positions_angstrom": {"Mg": [[1.265, 1.97, 4.089], [7.702, 8.584, 0.277], [0.678, 4.832, 9.73], [8.095, 4.82, 0.355], [7.684, 6.273, 5.703], [8.554, 1.053, 4.905]], "O": [[3.922, 7.277, 0.674], [0.678, 9.914, 7.361], [8.255, 2.753, 3.995], [9.926, 1.65, 1.044], [6.682, 4.932, 4.658], [2.146, 9.114, 5.075], [8.942, 0.503, 6.906], [0.04, 1.088, 5.253], [2.18, 3.245, 5.234], [3.983, 0.312, 5.341], [1.343, 6.205, 5.999], [1.907, 6.924, 2.412], [4.964, 3.735, 8.887], [8.328, 10.282, 3.45], [7.654, 8.031, 4.827], [6.546, 0.763, 8.418], [1.827, 8.92, 0.575], [7.23, 5.654, 7.535], [4.009, 0.213, 9.319], [5.092, 1.54, 3.26], [2.99, 7.134, 7.887], [7.336, 8.084, 2.138], [3.91, 4.649, 3.722], [8.004, 4.88, 2.369], [9.305, 9.578, 10.546], [5.498, 8.924, 8.363], [4.721, 2.808, 5.62], [2.3, 0.504, 3.195], [7.43, 3.164, 9.966], [3.731, 5.167, 6.295], [7.989, 6.724, 9.924], [1.554, 3.03, 0.106], [0.388, 1.912, 7.831], [9.776, 8.115, 3.261], [1.875, 4.644, 8.123], [8.924, 7.614, 7.486], [9.215, 5.174, 4.77], [0.83, 3.207, 2.632], [6.582, 0.995, 5.476], [10.028, 4.309, 0.609], [5.175, 2.364, 0.603], [5.935, 4.943, 0.408], [6.25, 9.984, 0.072], [4.129, 9.081, 3.407], [9.745, 5.298, 8.511], [1.333, 6.46, 10.529]], "Si": [[3.623, 3.961, 5.158], [5.586, 10.354, 9.216], [10.578, 0.681, 6.858], [5.168, 1.386, 4.845], [8.218, 8.627, 3.392], [8.476, 6.307, 8.388], [5.825, 3.49, 10.259], [3.109, 10.068, 4.183], [8.025, 4.352, 3.921], [2.433, 5.82, 7.158], [2.294, 7.354, 0.888], [0.24, 2.972, 1.114]], "Sr": [[2.836, 2.427, 8.766], [10.555, 8.176, 5.619], [0.185, 8.289, 9.292], [5.063, 6.485, 9.168], [3.149, 6.982, 4.349], [0.075, 10.032, 1.91], [3.391, 2.974, 2.031], [10.446, 5.782, 2.603], [8.879, 1.116, 9.43], [7.184, 1.481, 1.97], [7.156, 9.536, 6.741], [5.791, 6.156, 2.44], [0.068, 4.04, 6.455], [6.601, 3.127, 7.231], [4.024, 9.903, 1.146], [3.162, 9.469, 7.384]]}}, "structure_relaxed_by_dft": {"cubic_cell_side_angstrom": 10.617, "positions_angstrom": {"Mg": [[1.273, 1.965, 4.08], [7.696, 8.571, 0.277], [0.677, 4.825, 9.725], [8.095, 4.788, 0.341], [7.709, 6.279, 5.696], [8.539, 1.057, 4.893]], "O": [[3.92, 7.269, 0.687], [0.664, 9.956, 7.376], [8.212, 2.764, 4.026], [9.908, 1.638, 1.041], [6.681, 5.005, 4.604], [2.144, 9.133, 5.096], [8.937, 0.534, 6.906], [0.042, 1.107, 5.253], [2.205, 3.256, 5.197], [3.976, 0.331, 5.345], [1.334, 6.249, 6.043], [1.907, 6.931, 2.421], [4.984, 3.707, 8.888], [8.328, 10.29, 3.438], [7.675, 8.051, 4.841], [6.557, 0.751, 8.43], [1.828, 8.901, 0.568], [7.239, 5.627, 7.529], [4.018, 0.23, 9.31], [5.095, 1.559, 3.259], [3.023, 7.141, 7.906], [7.324, 8.096, 2.151], [3.932, 4.674, 3.713], [8.02, 4.848, 2.359], [9.31, 9.543, 10.521], [5.491, 8.923, 8.349], [4.744, 2.835, 5.612], [2.309, 0.497, 3.195], [7.412, 3.107, 10.014], [3.723, 5.197, 6.277], [7.966, 6.705, 9.915], [1.547, 2.994, 0.103], [0.383, 1.953, 7.82], [9.771, 8.123, 3.252], [1.889, 4.658, 8.124], [8.931, 7.606, 7.495], [9.213, 5.168, 4.77], [0.825, 3.185, 2.613], [6.57, 0.998, 5.491], [10.029, 4.288, 0.59], [5.13, 2.335, 0.582], [5.925, 4.911, 0.415], [6.24, 9.97, 0.063], [4.119, 9.079, 3.423], [9.727, 5.276, 8.517], [1.337, 6.435, 10.546]], "Si": [[3.645, 3.987, 5.146], [5.583, 10.347, 9.212], [10.57, 0.72, 6.86], [5.164, 1.401, 4.844], [8.215, 8.638, 3.397], [8.47, 6.299, 8.385], [5.812, 3.458, 10.271], [3.107, 10.068, 4.192], [8.015, 4.362, 3.921], [2.447, 5.841, 7.171], [2.294, 7.34, 0.894], [0.227, 2.951, 1.104]], "Sr": [[2.848, 2.418, 8.779], [10.546, 8.218, 5.616], [0.211, 8.275, 9.281], [5.084, 6.471, 9.195], [3.134, 7.006, 4.34], [0.065, 10.024, 1.882], [3.388, 2.991, 2.034], [10.453, 5.784, 2.572], [8.871, 1.083, 9.453], [7.169, 1.506, 1.951], [7.16, 9.536, 6.754], [5.816, 6.143, 2.452], [0.09, 4.064, 6.441], [6.619, 3.062, 7.251], [4.029, 9.894, 1.162], [3.155, 9.48, 7.41]]}}, "run_times": ["a learned potential's quench at 7 K/ps in LAMMPS, 4 melts to a run, 4 runs (399 to 402 atoms): 3,370 to 3,749 s each on 4 vCPUs (AMD EPYC).", "a learned potential's quench of 6 small cells in LAMMPS (80 atoms): 301 s on 4 vCPUs (AMD EPYC).", "r²SCAN relaxation, 6 runs (78 to 82 atoms): 27 to 113 s each on 16 vCPUs (Intel Xeon).", "r²SCAN single point, 6 runs (78 to 82 atoms): 10 to 18 s each on 16 vCPUs (Intel Xeon).", "HSE06 single point, 6 runs (78 to 82 atoms): 30 to 57 s each on 16 vCPUs (Intel Xeon)."]}